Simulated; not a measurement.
{"material": "Pnma AgTe(100) on P4/nmm LaSF(001)", "family": "junctions of semiconductors and insulators", "design": {"substrate": "LaSF", "film": "AgTe", "fit": 1}, "method": "Our DFT code. r²SCAN+rVV10 with PAW at 480 eV and a dipole correction, on two stoichiometric slabs that meet at one interface, in vacuum. A metal's slab is about 12 Å thick, and another's about 18 to 22 Å, or less in the densest crystals. The learned potential PET-MAD, with D3, thins the strained film, relaxes each slab's far face, and searches the placings of a few stored endings. It moves a magnetic metal, and some other magnets, only as a whole, and those thin as a usual metal does. For up to three pairs of endings, DFT then relaxes up to 6 Å on each side of the interface, with the rest of the film rigid, and the same atoms of each slab alone. The values are those of the pair with the highest work of separation less the cost of its two cuts, which is the potential's less what the bare slabs gain in DFT. Band edges are the unstrained bulk crystals' in HSE06, plus spin–orbit shifts from r²SCAN in VASP where an element is as heavy as Cu (in a magnet, only with Se, Br, Te or I). They are lined up by the atoms' potentials in each slab's middle, and followed to the interface along any field there. Where a metal's carriers enter r²SCAN's own bands, they are read just behind the relaxed atoms. The crystals were relaxed once beforehand in VASP's r²SCAN+rVV10, and PET-MAD ranked their faces.", "check_against_measurements": {"summary": "The valence offsets were compared with published measurements on 103 pairs, whatever face was measured, and the conduction offsets on 40, many of them derived from measured gaps. They were 0.91 and 0.93 eV off (root mean square). Half of the valence offsets were within 0.38 eV, but 19 missed by over 1 eV, and the worst by 3.9 eV. Sorted afterwards, those with a face that is said to be made neutral by a partly filled plane, or with a warning of a field, did no better than predicting no change, and those with a gap of over 6 eV were about 1.2 eV off. The work and the dipole are unchecked. About a fifth of the library was added after this comparison: most of its magnets, ordered alloys and semimetals, every crystal of over 24 atoms, and those with Pr, Nd or a noble gas.", "properties": {"valence offset": {"bar": "missed, with a mean error in a change of 0.92 eV, against a bar of 0.35 and 1.76 for predicting no change", "least_change_taken_as_resolved": "0.95 eV"}, "conduction offset": {"bar": "missed, with a mean error in a change of 0.70 eV, against a bar of 0.35 and 1.42 for predicting no change", "least_change_taken_as_resolved": "0.95 eV"}}}, "no_result": "The band edges of bulk AgTe couldn't be calculated, so no DFT was run on the interface. The electrons did not reach self-consistency.", "run_times": ["r²SCAN+rVV10 potentials and edges of a bulk crystal in our DFT code, 2 runs (6 to 32 atoms): 9 to 20 s each on 16 vCPUs (AMD EPYC, Intel Xeon).", "HSE06 band edges of a bulk crystal in our DFT code (6 atoms): 19 s on 16 vCPUs (Intel Xeon).", "HSE06 band edges of a bulk crystal in our DFT code (32 atoms): 47 s on 60 vCPUs (Intel Xeon).", "structure search with the learned potential PET-MAD and D3 (186 atoms): 330 s on 16 vCPUs (AMD EPYC)."]}